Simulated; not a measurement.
{"subject": "a clean grain boundary", "material": "Si (diamond)", "boundary": "Σ3 (55-1)/(117)[1-10] asymmetric tilt boundary", "method": "Plane-wave PAW DFT in our DFT code, at 0 K, without vibrations or spin–orbit coupling. The cell is a periodic bicrystal of 164 atoms, with two equivalent boundaries about 16 Å apart. r²SCAN relaxed its atoms (to 0.01 eV/Å, from a shaken start in place of the program's test for saddles) and its third vector, with the other two held at r²SCAN's bulk lattice. The boundary's energy is the bicrystal's excess over the perfect crystal, on the same k-points in the plane. The work of separation is the energy to part one boundary into two faces in the same repeat, so it has no plastic work and no larger reconstruction. The faces are as the cut leaves them, and may keep part of the boundary. r²SCAN relaxed the faces on a coarser mesh, and their energy is on the bicrystal's. The values in HSE06 and PBEsol are single points on r²SCAN's structures, scaled evenly to each method's own bulk volume. The bicrystal's mesh has 5 k-points (3 in HSE06), a Gaussian smearing of 0.01 eV is extrapolated to none, and the smooth cutoff's middle is 450 eV in r²SCAN, 300 eV in HSE06 and 450 eV in PBEsol. The search for lower electronic states was on for these energies.", "search": "Potentials only proposed the structures. 4,476 trials, many with annealing, varied the grains' slide and the boundary's number of atoms, in repeats of up to 2 coincidence cells. Most ran on Tersoff's and Kumagai's potentials for silicon, scaled to this lattice, and the learned potential PET-MAD ranked the best. The first two searches, which were independent, ended on the same energy. r²SCAN relaxed 3 candidates, and this is the lowest that ended soundly, or the simplest within 0.003 J/m² plus 0.7% of it. The cut is the weakest that the potential found among 109 flat and wavy ones, with the two weakest compared in r²SCAN.", "lab_check": "Our energies of semiconductors' boundaries have no lab check, as we found no usable measurement in Si or Ge.", "our_tests": "These are of samples from all our crystals. Of 62 boundaries searched again, about three times as long and from other seeds, 4 fell by 3 to 5% in energy and no other by over 1%. In 30, grains 1.7 times as thick changed the energy by 1.3% on average (at most 6.5%), and the excess volume by 0.03 Å (10% of its mean). Relaxing 13 again, with no symmetry and the program's own tolerances and test for saddles, left 12 within 0.5%, while one grain of the other transformed. On six, VASP's r²SCAN was within 3% of our DFT code's in the work of separation, and in the energy within 4%, or 0.003 J/m² for a twin of 0.02.", "doubts": ["Its work of separation is an upper bound, as a larger repeat or a further search may find a weaker cut.", "Some of these results are doubtful; see the notes after them."], "geometry": {"disorientation_deg": 60.0, "lower_grain's_directions": {"x": "[1-10]", "y": "[-1 -1 -10]"}, "r²SCAN_lattice_constants_A": [5.444, 5.444, 5.444], "in_series": ["the misorientation of the (111) twin, on other planes through [1-10], at 43.3° (the plane's inclination to (111))"]}, "boundary_energy_J_m2": {"r²SCAN": 0.538, "HSE06": 0.543, "PBEsol": 0.427}, "work_of_separation_J_m2": {"r²SCAN": 2.6, "HSE06": 2.6, "PBEsol": 2.46}, "agreement": "The methods agree on the sign of the boundary's energy, and span 22% of r²SCAN's value. The methods agree on the sign of the work of separation, and span 5% of r²SCAN's value.", "r²SCAN_form": {"about": "A bond joins atoms within 2.95 Å. An atom is disturbed if its nearest shells, of twelve or more atoms, lie, as a root mean square, over a tenth of the shortest bond from their places in either grain. A hole's radius is the distance from its middle to the nearest nucleus. Counts are for one boundary.", "excess_volume_A3_per_A2": 0.07, "repeat_in_coincidence_cells": 2, "repeat's_area_A2": 105.8, "the_boundary's_plane_is": "no mirror or glide plane", "disturbed_atoms_per_nm2": 34.0, "net_bonds_missing_per_nm2": -2.8, "bonds_cut_in_separation_per_nm2": 11.3, "shortest_distances_A": {"bicrystal": {"Si–Si": 2.31}, "bulk": {"Si–Si": 2.36}}, "roomiest_hole's_radius_A": {"bicrystal": 2.94, "bulk": 2.36}}, "r²SCAN_sites": {"about": "The 12 most disturbed of the boundary's unlike sites, and then the bulk's.", "columns": ["element", "height_over_the_boundary_A", "in_each_repeat", "bonds", "shortest_bond_A", "mean_bond_A", "voronoi_volume_A3"], "rows": [["Si", 2.25, 1, 4, 2.38, 2.41, 22.3], ["Si", 2.24, 1, 4, 2.38, 2.41, 22.4], ["Si", 0.0, 1, 4, 2.38, 2.39, 21.3], ["Si", -0.12, 1, 4, 2.36, 2.37, 20.2], ["Si", -0.53, 1, 4, 2.31, 2.33, 20.0], ["Si", -0.53, 1, 4, 2.31, 2.34, 20.0], ["Si", -2.37, 1, 4, 2.35, 2.36, 20.5], ["Si", -2.37, 1, 4, 2.35, 2.37, 20.6], ["Si", 1.73, 1, 4, 2.34, 2.35, 20.2], ["Si", 1.69, 1, 4, 2.33, 2.35, 20.0], ["Si", -1.43, 1, 5, 2.31, 2.5, 19.9], ["Si", -1.42, 1, 5, 2.31, 2.5, 19.9], ["Si", "bulk", null, 4, 2.36, 2.36, 20.2]]}, "band_edges_eV": "None are given. The boundary has a row of atoms with five bonds, whose band may cross the Fermi level between the sampled k-points.", "r²SCAN_other_forms": [{"repeat_in_coincidence_cells": 2, "boundary_energy_J_m2": 0.575, "excess_volume_A3_per_A2": 0.12}, {"repeat_in_coincidence_cells": 2, "boundary_energy_J_m2": 0.593, "excess_volume_A3_per_A2": 0.07}], "r²SCAN_structure": {"about": "The relaxed bicrystal, in Cartesian Å. One boundary lies at z = 15.70, and the other at about 2.", "cell": [[7.699, 0.0, 0.0], [-1.925, 13.746, 0.0], [0.0, 1.236, 31.396]], "atoms": ["Si 5.77 1.70 0.14", "Si 1.93 1.72 0.18", "Si 1.92 7.74 0.43", "Si 5.78 7.73 0.43", "Si 5.78 3.84 1.08", "Si 1.93 3.87 1.09", "Si 1.87 12.49 1.73", "Si 5.83 12.49 1.73", "Si 3.85 7.93 1.75", "Si 0.00 7.91 1.77", "Si 3.85 13.81 1.86", "Si 1.93 0.17 1.99", "Si 0.00 4.02 2.40", "Si 3.86 4.02 2.40", "Si 3.85 6.16 3.29", "Si 0.00 6.15 3.29", "Si 3.85 9.63 3.41", "Si 0.00 9.61 3.42", "Si 1.92 10.95 3.51", "Si 5.78 10.96 3.51", "Si 5.77 1.16 4.01", "Si 1.93 1.23 4.09", "Si 3.87 2.55 4.24", "Si -0.02 2.55 4.24", "Si 1.93 6.68 4.79", "Si 5.77 6.68 4.80", "Si 3.85 8.20 5.27", "Si 0.00 8.19 5.28", "Si 1.92 12.04 5.62", "Si 5.78 12.05 5.62", "Si 3.85 13.38 5.79", "Si 0.00 13.38 5.81", "Si -0.01 3.73 6.31", "Si 3.86 3.73 6.31", "Si 1.93 5.08 6.51", "Si 5.77 5.10 6.53", "Si 0.00 9.24 7.35", "Si 3.85 9.25 7.35", "Si 1.92 10.57 7.46", "Si 5.78 10.57 7.46", "Si 5.77 0.75 7.86", "Si 1.92 0.75 7.88", "Si 0.00 2.10 8.02", "Si 3.85 2.10 8.02", "Si 1.93 6.20 8.61", "Si 5.77 6.21 8.62", "Si 0.00 7.54 8.95", "Si 3.85 7.55 8.96", "Si 1.92 11.65 9.54", "Si 5.78 11.65 9.55", "Si 3.85 12.99 9.68", "Si 0.00 12.99 9.70", "Si 0.00 3.18 10.11", "Si 3.85 3.18 10.11", "Si 5.77 4.50 10.22", "Si 1.92 4.50 10.22", "Si 0.00 8.64 11.04", "Si 3.85 8.66 11.06", "Si 1.91 10.02 11.26", "Si 5.79 10.01 11.26", "Si 3.85 14.11 11.76", "Si 0.00 14.12 11.78", "Si 0.00 1.70 11.95", "Si 3.85 1.70 11.95", "Si 5.77 5.56 12.28", "Si 1.93 5.54 12.29", "Si 0.00 7.06 12.77", "Si 3.85 7.07 12.78", "Si 5.79 11.20 13.33", "Si 1.91 11.20 13.33", "Si 3.85 12.51 13.48", "Si 0.00 12.58 13.56", "Si -0.01 2.79 14.05", "Si 3.86 2.79 14.06", "Si 5.77 4.14 14.15", "Si 1.92 4.12 14.16", "Si 5.78 7.60 14.27", "Si 1.92 7.59 14.28", "Si 1.92 9.72 15.17", "Si 5.78 9.73 15.17", "Si 3.85 13.58 15.58", "Si 0.00 13.68 15.70", "Si 5.78 5.83 15.80", "Si 1.92 5.82 15.82", "Si 3.90 1.25 15.84", "Si -0.05 1.25 15.84", "Si 3.85 9.87 16.48", "Si 0.00 9.90 16.49", "Si 3.86 6.00 17.14", "Si -0.01 6.01 17.14", "Si 3.85 12.02 17.38", "Si 0.00 12.05 17.42", "Si 7.01 2.20 17.94", "Si 4.54 2.20 17.94", "Si 3.85 8.17 18.11", "Si 0.00 8.18 18.11", "Si 5.76 12.26 18.73", "Si 1.94 12.26 18.73", "Si -0.05 4.34 18.80", "Si 3.90 4.33 18.80", "Si 1.92 8.44 19.44", "Si 5.77 8.45 19.44", "Si 5.71 14.41 19.65", "Si 1.99 14.41 19.65", "Si 1.92 4.57 20.11", "Si 5.77 4.69 20.19", "Si 5.77 10.60 20.40", "Si 1.93 10.59 20.40", "Si 1.92 0.95 20.91", "Si 5.78 0.88 21.06", "Si 1.92 6.76 21.09", "Si 5.77 6.83 21.15", "Si 0.00 10.87 21.72", "Si 3.85 10.86 21.73", "Si 5.78 3.07 21.92", "Si 1.92 3.06 21.92", "Si 3.83 7.06 22.46", "Si 0.02 7.07 22.46", "Si 0.00 13.04 22.63", "Si 3.85 12.99 22.73", "Si 3.86 3.33 23.25", "Si -0.01 3.34 23.25", "Si 3.84 9.22 23.42", "Si 0.01 9.23 23.42", "Si 5.79 13.28 24.01", "Si 1.91 13.28 24.01", "Si 3.85 5.48 24.20", "Si 0.00 5.50 24.21", "Si 5.77 9.49 24.75", "Si 1.93 9.51 24.77", "Si -0.02 1.70 24.95", "Si 3.87 1.70 24.95", "Si 5.76 5.75 25.54", "Si 1.94 5.76 25.54", "Si 5.78 11.64 25.71", "Si 1.92 11.66 25.72", "Si 1.93 1.99 26.23", "Si 5.77 1.94 26.33", "Si 5.76 7.91 26.50", "Si 1.94 7.92 26.50", "Si 3.85 11.92 27.04", "Si 0.00 11.91 27.05", "Si 1.93 4.13 27.23", "Si 5.77 4.12 27.24", "Si 0.00 8.15 27.81", "Si 3.85 8.23 27.87", "Si 0.00 14.10 27.90", "Si 3.85 14.03 28.06", "Si 3.85 4.39 28.57", "Si 0.00 4.38 28.57", "Si 0.00 10.29 28.77", "Si 3.85 10.41 28.85", "Si 1.86 14.32 29.31", "Si 5.84 14.32 29.31", "Si 0.00 6.54 29.52", "Si 3.85 6.55 29.53", "Si 1.87 10.65 30.16", "Si 5.83 10.64 30.17", "Si 3.83 2.72 30.23", "Si 0.02 2.72 30.24", "Si 5.78 6.80 30.86", "Si 1.92 6.81 30.86", "Si 1.24 12.78 31.02", "Si -1.24 12.78 31.02"]}, "notes_on_the_results": {"doubts": ["On the final mesh the cleaved cell has a force of 0.2 eV/Å left.", "The grains are distorted even in their middles (an atom's neighbours lie up to 0.15 Å from their places), so the two boundaries interact. ", "Its other forms may differ from it only in their grains' thickness.", "In r²SCAN the cleaved cell is spin-polarised."]}, "run_times": ["search for the boundary's low forms, on Tersoff's potential for silicon (in LAMMPS) and the learned potential PET-MAD, 2 runs: 866 to 1,108 s each on 16 vCPUs (AMD EPYC, Intel Xeon).", "search for the boundary's low forms, on Kumagai's potential for silicon (in LAMMPS) and the learned potential PET-MAD, 2 runs: 855 to 1,188 s each on 16 vCPUs (AMD EPYC).", "r²SCAN relaxation of the bulk, in our DFT code (2 atoms): 4 s on 16 vCPUs (AMD EPYC).", "r²SCAN relaxation of one form of the boundary, with single points of it and of the perfect crystal, in our DFT code, 3 runs (164 to 166 atoms): 75 to 120 s each on 16 vCPUs (AMD EPYC).", "r²SCAN single points of the bicrystal and the perfect crystal, in our DFT code, 3 runs (164 to 166 atoms): 119 to 629 s each on 16 vCPUs (AMD EPYC, Intel Xeon).", "search for the weakest cut, on the learned potential PET-MAD (164 atoms): 133 s on 16 vCPUs (AMD EPYC).", "r²SCAN relaxation and single point of the cleaved cell, in our DFT code, 2 runs (164 atoms): 396 to 685 s each on 32 vCPUs (AMD EPYC).", "HSE06 relaxation of the bulk, in our DFT code (2 atoms): 17 s on 16 vCPUs (AMD EPYC).", "HSE06 single points of the bicrystal and the perfect crystal, in our DFT code (164 atoms): 31 s on one H200.", "HSE06 single point of the cleaved cell, in our DFT code (164 atoms): 62 s on one H200.", "PBEsol relaxation of the bulk, in our DFT code (2 atoms): 4 s on 16 vCPUs (AMD EPYC).", "PBEsol single points of the bicrystal and the perfect crystal, in our DFT code (164 atoms): 356 s on 16 vCPUs (Intel Xeon).", "PBEsol single point of the cleaved cell, in our DFT code (164 atoms): 299 s on 32 vCPUs (Intel Xeon)."]}